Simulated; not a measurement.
{"material": "P2/c GdTaO₄(001) on P2₁2₁2₁ GeF₂(100)", "family": "junctions of semiconductors and insulators", "design": {"substrate": "GeF2", "film": "GdTaO4", "fit": 1}, "method": "One abrupt interface between two stoichiometric slabs in vacuum, at 0 K, with the film strained to the substrate. Indices are on the axes of each space group's standard setting. Each crystal was relaxed beforehand in r²SCAN+rVV10 in VASP. The learned potential PET-MAD ranked its faces and endings, and with D3 chose the arrangement, and but for magnetic metals and some other magnets set the film's thinning and inner displacements and each slab's far face, which DFT holds as they are. r²SCAN+rVV10 in our DFT code (PAW, 480 eV, dipole correction) relaxed up to 6 Å on each side of the interface, and the same atoms of each slab alone, for up to three pairs of endings. The values are those of the pair with the highest work of separation less the cost of its two cuts, which is the potential's less what the bare slabs gain in DFT. Band edges are those of the unstrained bulk crystals in HSE06, plus any spin–orbit shift from r²SCAN in VASP, lined up by the atoms' potentials in each slab's middle, and followed to the interface along any field there.", "check_against_measurements": {"summary": "The valence offsets were compared with published measurements on 103 pairs, whatever face was measured, and the conduction offsets on 40, many of them derived from measured gaps. They were 0.91 and 0.93 eV off (root mean square). Half of the valence offsets were within 0.38 eV, but 19 missed by over 1 eV, and the worst by 3.9 eV. Sorted afterwards, those with a face that is said to be made neutral by a partly filled plane, or with a warning of a field, did no better than predicting no change, and those with a gap of over 6 eV were about 1.2 eV off. The work and the dipole are unchecked. About a fifth of the library was added after this comparison: most of its magnets, ordered alloys and semimetals, every crystal of over 24 atoms, and those with Pr, Nd or a noble gas.", "properties": {"valence offset": {"bar": "missed, with a mean error in a change of 0.92 eV, against a bar of 0.35 and 1.76 for predicting no change", "least_change_taken_as_resolved": "0.95 eV"}, "conduction offset": {"bar": "missed, with a mean error in a change of 0.70 eV, against a bar of 0.35 and 1.42 for predicting no change", "least_change_taken_as_resolved": "0.95 eV"}}}, "known_limit": "Where our DFT code holds a lanthanide's 4f shell in the core, it uses pslibrary's PAW files with an added f projector. That projector was set by agreement with VASP, so a repeat in VASP isn't wholly independent.", "warnings": ["The 4f electrons of Gd are held in the core, as for a trivalent atom, by pslibrary's PAW files with an added f projector that was set by agreement with VASP.", "Nothing tests how far the two crystals would react in time, or whether this interface could be grown. Other faces, endings or oxygen contents can give very different values."], "caution": "Some of these results are doubtful; see the notes after them.", "substrate": {"formula": "GeF2", "space_group": "P2_12_12_1", "lattice_lengths_A": [4.41, 5.09, 7.952], "face": "(100)", "cells_in_the_ending": 1, "outer_planes_before_relaxing": "Ge, F₂ at 0.9 Å, F₂ at 1.4 Å, Ge₂ at 2.2 Å", "on_the_relaxed_bare_face": "each element's outermost atom lies at a depth of 0.0 Å for Ge and 0.6 Å for F", "hse06_gap_eV": 5.14, "r2scan_rvv10_gap_without_spin_orbit_coupling_eV": 4.42, "spin_orbit_coupling_included": true, "bare_ionisation_energy_eV": 7.06, "bare_electron_affinity_eV": 1.91}, "film": {"formula": "GdTaO4", "space_group": "P2/c", "lattice_lengths_A": [5.141, 5.462, 5.326], "face": "(001)", "cells_in_the_ending": 1, "outer_planes_before_relaxing": "O, O at 0.5 Å, GdTa at 1.3 Å, O at 2.1 Å (the cut goes through a plane of O₂, and leaves it partly filled, with O)", "on_the_relaxed_bare_face": "each element's outermost atom lies at a depth of 0.0 Å for O, 1.0 Å for Gd and 1.1 Å for Ta", "note": "The lattice lengths are the unstrained crystal's, and the bare levels the strained film's.", "hse06_gap_eV": 5.6, "r2scan_rvv10_gap_without_spin_orbit_coupling_eV": 4.54, "spin_orbit_coupling_included": true, "bare_ionisation_energy_eV": 8.4, "bare_electron_affinity_eV": 2.79}, "fit": "3 cells of GdTaO₄(001) on 2 of GeF₂(100), with [100] along [010], in 81.0 Å² and 234 atoms; the film is strained by −1.0% and −2.9% in the plane and +1.5% along its normal", "values": {"valence_offset_eV": -1.39, "conduction_offset_eV": -0.93, "work_of_separation_J_per_m2": 0.75, "shortest_distance_across_A": 1.83, "interface_dipole_eV": -0.05, "alignment": "staggered (type II), with the lower conduction edge in GdTaO₄ and the higher valence edge in GeF₂"}, "standard_errors": {}, "definitions": {"valence_offset_eV": "The film's valence edge less the substrate's.", "conduction_offset_eV": "The film's conduction edge less the substrate's.", "work_of_separation_J_per_m2": "The energy to part the interface into two relaxed slabs, with the film still strained.", "shortest_distance_across_A": "The shortest distance between an atom of the substrate and one of the film.", "interface_dipole_eV": "How far joining raises the film's levels against the substrate's, from where a common vacuum level puts them."}, "search": ["the learned potential PET-MAD, with D3's dispersion, relaxed 32 placings, and has a work of separation of 0.71 J/m² for this one", "GeF₂ ends, before relaxing and in one cell of its face, in Ge, F₂ at 0.9 Å, F₂ at 1.4 Å, Ge₂ at 2.2 Å", "GdTaO₄ ends, before relaxing and in one cell of its face, in O, O at 0.5 Å, GdTa at 1.3 Å, O at 2.1 Å (the cut goes through a plane of O₂, and leaves it partly filled, with O)", "the potential has no spin, and was given Y in place of Gd"], "other_endings": [], "bonding": "shortest distance across 1.83 Å (O–Ge, the film's atom first); contacts within 1.17 times their covalent radii and 0.7 Å of both atoms' shortest: O–Ge 2.5 per nm² at 1.83–1.96 Å, Ta–F 2.5 per nm² at 2.06–2.60 Å, Gd–F 4.9 per nm² at 2.24–2.37 Å", "structure": {"cell_A": [[5.09, 0.0, 0.0], [0.0, 15.904, 0.0], [0.0, 0.0, 53.76]], "symbols": "Ge F F F F Ge Ge F F F F Ge Ge F F F F Ge Ge F F F F Ge Ge F F F F Ge Ge F F F F Ge Ge F F F F Ge Ge F F F F Ge Ge F F F F Ge Ge F F F F Ge Ge F F F F Ge Ge F F F F Ge Ge F F F F Ge Ge F F F F Ge Ge F F F F Ge Ge F F F F Ge Ge F F F F Ge Ge F F F F Ge O O Gd Ta O O O O Gd Ta O O O O Gd Ta O O O O Gd Ta O O O O Gd Ta O O O O Gd Ta O O O O Gd Ta O O O O Gd Ta O O O O Gd Ta O O O O Gd Ta O O O O Gd Ta O O O O Gd Ta O O O O Gd Ta O O O O Gd Ta O O O O Gd Ta O O O O Gd Ta O O O O Gd Ta O O O O Gd Ta O O O O Gd Ta O O O O Gd Ta O O O O Gd Ta O O", "substrate_atoms": 108, "positions_from_the_learned_potential_A": [[2.65, 5.12, 6.86], [1.27, 6.23, 7.49], [4.54, 0.21, 7.88], [2.06, 3.74, 7.88], [3.81, 5.65, 8.32], [0.03, 2.85, 9.07], [0.02, 6.98, 9.06], [1.28, 1.58, 9.76], [3.04, 7.57, 10.21], [0.54, 4.05, 10.36], [3.83, 2.12, 10.53], [2.56, 4.95, 11.5], [2.55, 0.97, 11.33], [1.35, 6.19, 12.22], [4.64, 0.23, 12.48], [2.07, 3.72, 12.81], [3.9, 5.69, 12.94], [0.04, 2.98, 13.71], [5.05, 6.95, 13.76], [1.2, 1.71, 14.53], [3.02, 7.7, 14.66], [0.47, 4.23, 15.01], [3.74, 2.27, 15.15], [2.51, 4.98, 15.92], [2.58, 1.0, 15.96], [1.35, 6.24, 16.73], [4.62, 0.25, 16.86], [2.07, 3.72, 17.22], [3.9, 5.69, 17.35], [0.04, 2.98, 18.12], [5.05, 6.95, 18.17], [1.2, 1.71, 18.94], [3.02, 7.7, 19.07], [0.47, 4.23, 19.42], [3.74, 2.27, 19.56], [2.51, 4.98, 20.33], [2.58, 1.0, 20.37], [1.35, 6.24, 21.14], [4.66, 0.17, 21.29], [2.17, 3.79, 21.63], [3.87, 5.88, 21.75], [0.15, 3.06, 23.28], [0.08, 6.88, 22.63], [1.25, 1.72, 23.06], [2.99, 7.84, 23.79], [1.17, 3.47, 24.82], [4.11, 1.83, 24.37], [2.18, 4.14, 26.55], [2.67, 0.6, 24.89], [1.07, 5.57, 26.22], [3.83, 15.3, 25.71], [0.93, 3.14, 27.59], [4.46, 5.3, 28.2], [0.08, 6.95, 27.58], [2.65, 13.07, 6.86], [1.27, 14.18, 7.49], [4.54, 8.17, 7.88], [2.06, 11.69, 7.88], [3.81, 13.6, 8.32], [0.03, 10.8, 9.07], [0.02, 14.93, 9.06], [1.28, 9.54, 9.76], [3.04, 15.52, 10.21], [0.54, 12.0, 10.36], [3.83, 10.07, 10.53], [2.56, 12.9, 11.5], [2.55, 8.92, 11.33], [1.35, 14.14, 12.22], [4.64, 8.18, 12.48], [2.07, 11.68, 12.81], [3.9, 13.64, 12.94], [0.04, 10.93, 13.71], [5.05, 14.9, 13.76], [1.2, 9.66, 14.53], [3.02, 15.65, 14.66], [0.47, 12.18, 15.01], [3.74, 10.22, 15.15], [2.51, 12.93, 15.92], [2.58, 8.95, 15.96], [1.35, 14.19, 16.73], [4.62, 8.2, 16.86], [2.07, 11.68, 17.22], [3.9, 13.64, 17.35], [0.04, 10.93, 18.12], [5.05, 14.9, 18.17], [1.2, 9.66, 18.94], [3.02, 15.65, 19.07], [0.47, 12.18, 19.42], [3.74, 10.22, 19.56], [2.51, 12.93, 20.33], [2.58, 8.95, 20.37], [1.35, 14.19, 21.14], [4.77, 8.31, 21.58], [2.08, 11.69, 21.56], [3.94, 13.54, 21.78], [0.0, 11.1, 23.93], [5.06, 14.82, 22.56], [1.56, 10.13, 24.02], [2.86, 15.53, 23.39], [0.59, 12.11, 25.45], [4.23, 9.73, 25.15], [2.11, 13.06, 26.52], [2.65, 8.56, 25.37], [1.18, 14.62, 26.11], [3.9, 7.01, 26.21], [1.06, 13.1, 28.03], [3.97, 15.44, 28.34], [0.29, 0.54, 27.18], [0.04, 15.66, 46.9], [3.13, 2.13, 46.76], [1.67, 14.29, 45.85], [4.22, 0.96, 45.85], [0.46, 2.07, 45.09], [2.91, 15.89, 44.78], [0.27, 15.41, 44.27], [2.91, 13.35, 44.06], [1.49, 1.14, 43.19], [4.05, 14.56, 43.18], [0.1, 13.35, 42.36], [2.71, 15.37, 42.0], [5.09, 0.02, 41.71], [2.6, 2.02, 41.35], [1.22, 14.27, 40.53], [3.76, 0.83, 40.53], [4.93, 2.02, 39.71], [2.43, 0.09, 39.28], [4.79, 15.36, 39.09], [2.29, 13.42, 38.66], [0.91, 1.18, 37.84], [3.46, 14.62, 37.84], [4.62, 13.42, 37.03], [2.12, 15.36, 36.6], [4.48, 0.09, 36.41], [1.98, 2.02, 35.98], [0.6, 14.27, 35.16], [3.15, 0.83, 35.16], [4.32, 2.02, 34.34], [1.82, 0.05, 33.93], [4.19, 15.37, 33.67], [1.7, 13.38, 33.33], [0.34, 1.14, 32.46], [2.82, 14.6, 32.49], [3.95, 13.36, 31.64], [1.52, 15.37, 31.29], [3.94, 0.04, 30.97], [1.49, 2.08, 30.58], [0.02, 14.18, 29.84], [2.7, 0.93, 29.76], [3.76, 2.16, 28.94], [1.39, 0.06, 28.62], [0.04, 5.06, 46.9], [3.13, 7.43, 46.76], [1.67, 3.69, 45.85], [4.22, 6.26, 45.85], [0.46, 7.37, 45.09], [2.91, 5.29, 44.78], [0.27, 4.81, 44.27], [2.91, 2.75, 44.06], [1.49, 6.44, 43.19], [4.05, 3.96, 43.18], [0.1, 2.75, 42.36], [2.71, 4.77, 42.0], [5.09, 5.33, 41.71], [2.6, 7.32, 41.35], [1.22, 3.66, 40.53], [3.76, 6.13, 40.53], [4.93, 7.32, 39.71], [2.43, 5.39, 39.28], [4.79, 4.75, 39.09], [2.29, 2.82, 38.66], [0.91, 6.48, 37.84], [3.46, 4.01, 37.84], [4.62, 2.82, 37.03], [2.12, 4.76, 36.6], [4.48, 5.39, 36.41], [1.98, 7.32, 35.98], [0.6, 3.66, 35.16], [3.15, 6.13, 35.16], [4.32, 7.32, 34.34], [1.84, 5.32, 33.96], [4.22, 4.76, 33.69], [1.74, 2.76, 33.3], [0.36, 6.42, 32.52], [2.91, 3.94, 32.5], [4.13, 2.82, 31.61], [1.67, 4.86, 31.37], [4.11, 5.34, 30.93], [1.37, 7.37, 30.59], [0.22, 3.73, 29.74], [2.78, 6.31, 29.93], [3.75, 7.61, 28.89], [1.95, 5.16, 28.78], [0.04, 10.36, 46.9], [3.13, 12.73, 46.76], [1.67, 8.99, 45.85], [4.22, 11.56, 45.85], [0.46, 12.67, 45.09], [2.91, 10.59, 44.78], [0.27, 10.11, 44.27], [2.91, 8.05, 44.06], [1.49, 11.74, 43.19], [4.05, 9.26, 43.18], [0.1, 8.05, 42.36], [2.71, 10.07, 42.0], [5.09, 10.63, 41.71], [2.6, 12.62, 41.35], [1.22, 8.97, 40.53], [3.76, 11.43, 40.53], [4.93, 12.62, 39.71], [2.43, 10.69, 39.28], [4.79, 10.05, 39.09], [2.29, 8.12, 38.66], [0.91, 11.78, 37.84], [3.46, 9.31, 37.84], [4.62, 8.12, 37.03], [2.12, 10.06, 36.6], [4.48, 10.69, 36.41], [1.98, 12.62, 35.98], [0.6, 8.97, 35.16], [3.15, 11.43, 35.16], [4.32, 12.62, 34.34], [1.83, 10.63, 33.97], [4.21, 10.04, 33.7], [1.72, 8.05, 33.34], [0.3, 11.76, 32.54], [2.88, 9.25, 32.53], [3.96, 8.0, 31.62], [1.52, 10.09, 31.45], [3.95, 10.58, 30.97], [1.3, 12.61, 30.71], [0.19, 9.07, 29.92], [2.58, 11.5, 29.91], [3.62, 12.65, 28.96], [1.72, 10.29, 28.8]], "relaxed_positions_A": [[2.65, 5.12, 6.86], [1.27, 6.23, 7.49], [4.54, 0.21, 7.88], [2.06, 3.74, 7.88], [3.81, 5.65, 8.32], [0.03, 2.85, 9.07], [0.02, 6.98, 9.06], [1.28, 1.58, 9.76], [3.04, 7.57, 10.21], [0.54, 4.05, 10.36], [3.83, 2.12, 10.53], [2.56, 4.95, 11.5], [2.55, 0.97, 11.33], [1.35, 6.19, 12.22], [4.64, 0.23, 12.48], [2.07, 3.72, 12.81], [3.9, 5.69, 12.94], [0.04, 2.98, 13.71], [5.05, 6.95, 13.76], [1.2, 1.71, 14.53], [3.02, 7.7, 14.66], [0.47, 4.23, 15.01], [3.74, 2.27, 15.15], [2.51, 4.98, 15.92], [2.58, 1.0, 15.96], [1.35, 6.24, 16.73], [4.62, 0.25, 16.86], [2.07, 3.72, 17.22], [3.9, 5.69, 17.35], [0.04, 2.98, 18.12], [5.05, 6.95, 18.17], [1.2, 1.71, 18.94], [3.02, 7.7, 19.07], [0.47, 4.23, 19.42], [3.74, 2.27, 19.56], [2.51, 4.98, 20.33], [2.58, 1.0, 20.37], [1.35, 6.24, 21.14], [4.56, 0.18, 21.32], [2.07, 3.79, 21.67], [3.9, 5.78, 21.74], [0.24, 3.01, 23.12], [0.04, 6.86, 22.6], [1.26, 1.5, 23.09], [2.99, 7.64, 23.61], [1.07, 3.45, 24.67], [3.98, 1.64, 24.45], [2.46, 4.32, 26.73], [2.49, 0.64, 24.93], [1.16, 5.55, 26.13], [3.47, 15.19, 25.98], [1.09, 2.98, 27.52], [4.72, 5.33, 28.15], [0.14, 6.95, 27.2], [2.65, 13.07, 6.86], [1.27, 14.18, 7.49], [4.54, 8.17, 7.88], [2.06, 11.69, 7.88], [3.81, 13.6, 8.32], [0.03, 10.8, 9.07], [0.02, 14.93, 9.06], [1.28, 9.54, 9.76], [3.04, 15.52, 10.21], [0.54, 12.0, 10.36], [3.83, 10.07, 10.53], [2.56, 12.9, 11.5], [2.55, 8.92, 11.33], [1.35, 14.14, 12.22], [4.64, 8.18, 12.48], [2.07, 11.68, 12.81], [3.9, 13.64, 12.94], [0.04, 10.93, 13.71], [5.05, 14.9, 13.76], [1.2, 9.66, 14.53], [3.02, 15.65, 14.66], [0.47, 12.18, 15.01], [3.74, 10.22, 15.15], [2.51, 12.93, 15.92], [2.58, 8.95, 15.96], [1.35, 14.19, 16.73], [4.62, 8.2, 16.86], [2.07, 11.68, 17.22], [3.9, 13.64, 17.35], [0.04, 10.93, 18.12], [5.05, 14.9, 18.17], [1.2, 9.66, 18.94], [3.02, 15.65, 19.07], [0.47, 12.18, 19.42], [3.74, 10.22, 19.56], [2.51, 12.93, 20.33], [2.58, 8.95, 20.37], [1.35, 14.19, 21.14], [4.76, 8.25, 21.48], [2.01, 11.74, 21.65], [3.92, 13.54, 21.78], [0.2, 11.0, 23.21], [5.07, 14.83, 22.55], [1.7, 9.85, 23.58], [2.77, 15.41, 23.57], [0.67, 11.99, 24.62], [4.26, 9.67, 24.66], [2.34, 13.36, 26.13], [2.62, 8.77, 24.96], [1.01, 14.51, 25.74], [3.89, 6.67, 26.07], [1.5, 13.29, 27.87], [3.51, 15.18, 28.54], [0.35, 1.0, 26.97], [0.16, 15.65, 46.72], [3.24, 2.12, 46.59], [1.78, 14.28, 45.67], [4.33, 0.95, 45.67], [0.57, 2.06, 44.91], [3.02, 15.88, 44.6], [0.38, 15.4, 44.09], [3.02, 13.34, 43.88], [1.61, 1.13, 43.02], [4.16, 14.55, 43.01], [0.21, 13.34, 42.18], [2.82, 15.36, 41.82], [5.2, 0.01, 41.53], [2.71, 2.01, 41.17], [1.33, 14.26, 40.35], [3.87, 0.82, 40.35], [5.04, 2.01, 39.54], [2.54, 0.08, 39.11], [4.9, 15.35, 38.92], [2.4, 13.41, 38.49], [1.02, 1.17, 37.67], [3.57, 14.61, 37.67], [4.73, 13.41, 36.85], [2.24, 15.35, 36.42], [4.59, 0.08, 36.23], [2.1, 2.01, 35.8], [0.72, 14.26, 34.99], [3.26, 0.82, 34.99], [4.43, 2.01, 34.17], [1.93, 0.06, 33.75], [4.29, 15.33, 33.53], [1.83, 13.41, 33.12], [0.44, 1.13, 32.29], [2.96, 14.62, 32.26], [4.07, 13.38, 31.39], [1.62, 15.36, 31.04], [3.99, 0.13, 30.91], [1.61, 2.1, 30.48], [0.18, 14.19, 29.5], [2.73, 0.87, 29.6], [3.84, 2.07, 28.74], [1.21, 0.3, 28.42], [0.16, 5.05, 46.72], [3.24, 7.42, 46.59], [1.78, 3.68, 45.67], [4.33, 6.25, 45.67], [0.57, 7.36, 44.91], [3.02, 5.28, 44.6], [0.38, 4.8, 44.09], [3.02, 2.74, 43.88], [1.61, 6.43, 43.02], [4.16, 3.95, 43.01], [0.21, 2.74, 42.18], [2.82, 4.76, 41.82], [5.2, 5.32, 41.53], [2.71, 7.31, 41.17], [1.33, 3.65, 40.35], [3.87, 6.12, 40.35], [5.04, 7.31, 39.54], [2.54, 5.38, 39.11], [4.9, 4.74, 38.92], [2.4, 2.81, 38.49], [1.02, 6.47, 37.67], [3.57, 4.0, 37.67], [4.73, 2.81, 36.85], [2.24, 4.75, 36.42], [4.59, 5.38, 36.23], [2.1, 7.31, 35.8], [0.72, 3.65, 34.99], [3.26, 6.12, 34.99], [4.43, 7.31, 34.17], [1.93, 5.34, 33.78], [4.3, 4.76, 33.53], [1.86, 2.78, 33.15], [0.44, 6.44, 32.32], [2.98, 3.98, 32.31], [4.21, 2.86, 31.46], [1.71, 4.84, 31.16], [4.14, 5.36, 30.79], [1.41, 7.32, 30.31], [0.28, 3.69, 29.64], [2.9, 6.35, 29.71], [3.78, 7.63, 28.69], [2.19, 5.08, 28.51], [0.16, 10.35, 46.72], [3.24, 12.72, 46.59], [1.78, 8.98, 45.67], [4.33, 11.55, 45.67], [0.57, 12.66, 44.91], [3.02, 10.58, 44.6], [0.38, 10.1, 44.09], [3.02, 8.04, 43.88], [1.61, 11.74, 43.02], [4.16, 9.25, 43.01], [0.21, 8.04, 42.18], [2.82, 10.06, 41.82], [5.2, 10.62, 41.53], [2.71, 12.61, 41.17], [1.33, 8.96, 40.35], [3.87, 11.42, 40.35], [5.04, 12.61, 39.54], [2.54, 10.68, 39.11], [4.9, 10.04, 38.92], [2.4, 8.11, 38.49], [1.02, 11.77, 37.67], [3.57, 9.3, 37.67], [4.73, 8.11, 36.85], [2.24, 10.05, 36.42], [4.59, 10.68, 36.23], [2.1, 12.61, 35.8], [0.72, 8.96, 34.99], [3.26, 11.42, 34.99], [4.43, 12.61, 34.17], [1.94, 10.65, 33.78], [4.31, 10.03, 33.51], [1.83, 8.06, 33.14], [0.42, 11.77, 32.31], [2.98, 9.27, 32.31], [3.98, 7.97, 31.37], [1.6, 10.05, 31.23], [4.03, 10.56, 30.82], [1.47, 12.62, 30.46], [0.28, 9.1, 29.62], [2.74, 11.5, 29.66], [3.99, 12.42, 28.71], [1.89, 10.28, 28.57]], "largest_force_eV_per_A": 0.207}, "notes_on_the_results": {"warnings": ["GdTaO₄'s bare levels, and so the dipole, are those of its partly filled plane, and may be far from a real surface's. So may the line-up, where the crystals hardly bond.", "The joined cell has rearranged, moving an atom of F in GeF₂ by 2.8 Å, and another search could end elsewhere.", "The crystals have begun to react or mix, and the values include that. These atoms have lost at least half of their shortest bonds to their own crystal, and are bonded to the other: 1 F of GeF₂ (from Ge to Gd), 1 F of GeF₂ (from Ge to Ta) and 1 Ge of GeF₂ (from F to O).", "Relaxation hadn't settled in the joined cell (0.21 eV/Å)."]}, "run_times": ["structure search with the learned potential PET-MAD and D3 (234 atoms): 1,633 s on 16 vCPUs (AMD EPYC).", "r²SCAN+rVV10 potentials and edges of a bulk crystal in our DFT code (12 atoms): 6 s on 16 vCPUs (AMD EPYC).", "HSE06 band edges of a bulk crystal in our DFT code (12 atoms): 11 s on 16 vCPUs (AMD EPYC).", "r²SCAN+rVV10 potentials and edges of a bulk crystal in our DFT code (12 atoms): 5 s on 16 vCPUs (AMD EPYC).", "HSE06 band edges of a bulk crystal in our DFT code (12 atoms): 31 s on 16 vCPUs (AMD EPYC).", "r²SCAN+rVV10 relaxation of a slab in our DFT code, 4 runs (126 to 234 atoms): 646 to 7,435 s each on 16 vCPUs (AMD EPYC, Intel Xeon).", "r²SCAN+rVV10 single point of a slab in our DFT code, 2 runs (126 to 234 atoms): 184 to 1,241 s each on 16 vCPUs (AMD EPYC).", "r²SCAN+rVV10 relaxation of a slab in our DFT code (108 atoms): 151 s on 16 vCPUs (AMD EPYC).", "r²SCAN+rVV10 single point of a slab in our DFT code (108 atoms): 54 s on 16 vCPUs (AMD EPYC)."]}